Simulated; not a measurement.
{"material": "amorphous Sr₄₇Si₂₆Al₂₀Y₇ oxide", "family": "silicate, aluminate and oxynitride glasses", "design": {"Al": 20, "Mg": 0, "Sr": 47, "La": 0, "Y": 7, "Sc": 0, "Ta": 0, "Ti": 0, "nitrogen": 0}, "nominal_atomic_percent": {"Sr": 19.62, "Si": 10.86, "Al": 8.35, "Y": 2.92, "O": 58.25}, "method": "One small cell of this glass, which a learned potential quenched from the melt. r²SCAN in the DFT code relaxed the atoms without spin, in a cell whose volume the potential had set, and HSE06 was run on the result. A gap lies between a cell's highest filled and lowest empty levels at Γ, so tail and defect states count. The formation energy is from the elements' crystals and O₂ and N₂ molecules, with no correction. The quench is many orders of magnitude faster than any real melt's, and the glass has no hydrogen or pores, so a deposited film may be denser or lighter. This composition may crystallise or unmix when it is really melted.", "check_against_measurements": "None of these values has been checked against measurements.", "atoms_in_the_cell": {"Al": 7, "O": 46, "Si": 8, "Sr": 15, "Y": 3}, "shows_crystalline_order": false, "formation_energy_ev_per_atom": -3.213, "r2scan_gap_ev": 4.067, "hse06_gap_ev": 5.086, "relaxation": {"converged": true, "steps": 7, "energy_change_ev": -0.074, "largest_force_left_ev_per_angstrom": 0.053}, "structure_from_the_learned_potential": {"cubic_cell_side_angstrom": 10.615, "positions_angstrom": {"Al": [[6.819, 5.37, 5.691], [3.258, 0.922, 9.709], [9.343, 3.543, 2.242], [7.567, 6.301, 2.915], [2.988, 9.405, 7.376], [9.118, 2.512, 9.499], [7.92, 10.355, 9.334]], "O": [[9.38, 0.758, 9.056], [9.476, 1.781, 5.715], [3.559, 9.968, 8.923], [5.504, 9.303, 3.913], [8.593, 5.1, 2.248], [4.896, 1.23, 4.84], [9.612, 7.09, 0.433], [9.374, 8.031, 6.434], [1.735, 2.308, 5.684], [5.347, 9.811, 0.71], [8.108, 0.027, 4.255], [0.799, 8.183, 2.287], [2.977, 10.187, 3.726], [2.606, 4.197, 1.396], [7.198, 7.505, 1.621], [10.527, 0.768, 3.415], [7.668, 3.264, 8.891], [9.188, 9.447, 1.602], [0.231, 3.661, 3.123], [6.251, 3.709, 5.832], [6.138, 6.731, 6.575], [8.339, 7.443, 4.079], [7.225, 6.222, 9.891], [2.385, 0.846, 0.632], [3.005, 7.638, 7.701], [3.582, 5.153, 8.697], [3.469, 6.345, 2.618], [9.615, 2.935, 0.553], [1.358, 9.896, 6.962], [6.374, 5.603, 3.986], [2.672, 5.422, 6.221], [2.47, 1.968, 8.541], [4.856, 1.666, 10.133], [0.192, 6.593, 4.713], [4.129, 9.509, 6.039], [5.3, 4.377, 1.7], [6.929, 10.228, 7.913], [10.346, 3.209, 8.396], [3.855, 3.896, 3.741], [1.031, 5.947, 8.315], [5.89, 1.333, 2.084], [7.985, 8.647, 9.804], [8.642, 5.495, 5.895], [7.318, 0.67, 0.081], [8.368, 2.443, 3.296], [0.645, 9.132, 10.547]], "Si": [[10.359, 8.461, 1.091], [4.37, 10.315, 4.586], [5.744, 0.788, 0.558], [9.336, 6.899, 5.273], [9.18, 1.27, 4.18], [3.833, 4.772, 2.311], [2.582, 6.031, 7.731], [7.961, 7.33, 0.172]], "Sr": [[4.227, 6.902, 4.872], [0.682, 9.306, 4.5], [0.367, 4.235, 5.517], [0.222, 8.287, 8.38], [5.522, 8.174, 8.757], [8.977, 5.304, 8.396], [7.124, 8.996, 5.847], [10.61, 0.724, 0.889], [3.03, 9.18, 1.395], [1.691, 3.891, 9.802], [3.783, 3.201, 6.395], [7.319, 1.85, 6.92], [0.937, 5.824, 2.449], [5.668, 4.218, 9.962], [2.171, 2.069, 3.206]], "Y": [[5.965, 3.059, 3.511], [0.683, 1.413, 7.274], [7.111, 9.781, 2.388]]}}, "structure_relaxed_by_dft": {"cubic_cell_side_angstrom": 10.615, "positions_angstrom": {"Al": [[6.808, 5.371, 5.703], [3.266, 0.904, 9.699], [9.346, 3.544, 2.23], [7.553, 6.296, 2.92], [2.995, 9.4, 7.354], [9.113, 2.518, 9.478], [7.908, 10.372, 9.358]], "O": [[9.368, 0.759, 9.075], [9.477, 1.774, 5.7], [3.581, 9.959, 8.899], [5.509, 9.323, 3.886], [8.588, 5.097, 2.257], [4.897, 1.226, 4.872], [9.609, 7.105, 0.458], [9.35, 7.98, 6.461], [1.735, 2.312, 5.677], [5.315, 9.841, 0.713], [8.105, 0.031, 4.257], [0.81, 8.196, 2.271], [2.974, 10.186, 3.756], [2.627, 4.238, 1.385], [7.183, 7.503, 1.623], [10.539, 0.777, 3.417], [7.667, 3.265, 8.848], [9.197, 9.474, 1.614], [0.249, 3.654, 3.088], [6.238, 3.713, 5.836], [6.142, 6.737, 6.587], [8.34, 7.427, 4.093], [7.27, 6.203, 9.892], [2.403, 0.823, 0.625], [2.98, 7.626, 7.663], [3.577, 5.177, 8.734], [3.469, 6.348, 2.664], [9.611, 2.953, 0.529], [1.371, 9.898, 6.914], [6.364, 5.597, 3.999], [2.664, 5.385, 6.25], [2.478, 1.95, 8.522], [4.859, 1.679, 10.115], [0.191, 6.582, 4.724], [4.173, 9.493, 6.043], [5.311, 4.413, 1.712], [6.941, 10.22, 7.919], [10.365, 3.199, 8.39], [3.86, 3.883, 3.736], [1.023, 5.944, 8.337], [5.846, 1.353, 2.087], [7.937, 8.665, 9.848], [8.64, 5.464, 5.888], [7.311, 0.686, 0.118], [8.374, 2.442, 3.287], [0.616, 9.142, 10.525]], "Si": [[10.359, 8.486, 1.093], [4.379, 10.314, 4.593], [5.731, 0.808, 0.561], [9.33, 6.873, 5.28], [9.181, 1.267, 4.164], [3.839, 4.787, 2.324], [2.571, 6.017, 7.745], [7.961, 7.333, 0.186]], "Sr": [[4.2, 6.894, 4.923], [0.645, 9.3, 4.474], [0.321, 4.193, 5.481], [0.25, 8.301, 8.354], [5.539, 8.203, 8.751], [9.012, 5.303, 8.386], [7.127, 8.986, 5.833], [0.008, 0.74, 0.874], [3.053, 9.179, 1.436], [1.708, 3.864, 9.816], [3.782, 3.166, 6.398], [7.301, 1.828, 6.867], [0.938, 5.827, 2.445], [5.672, 4.211, 9.976], [2.199, 2.058, 3.206]], "Y": [[5.965, 3.095, 3.518], [0.695, 1.42, 7.253], [7.108, 9.807, 2.374]]}}, "run_times": ["a learned potential's quench at 7 K/ps in LAMMPS, 4 melts to a run, 4 runs (400 to 402 atoms): 2,255 to 2,712 s each on 4 vCPUs (Intel Xeon).", "a learned potential's quench of 6 small cells in LAMMPS (79 atoms): 144 s on 4 vCPUs (Intel Xeon).", "r²SCAN relaxation, 6 runs (79 to 84 atoms): 38 to 77 s each on 16 vCPUs (AMD EPYC, Intel Xeon).", "r²SCAN single point, 6 runs (79 to 84 atoms): 9 to 16 s each on 16 vCPUs (AMD EPYC, Intel Xeon).", "HSE06 single point, 6 runs (79 to 84 atoms): 16 to 37 s each on 16 vCPUs (AMD EPYC, Intel Xeon)."]}